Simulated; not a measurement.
{"material": "Pm-3n W(110) on I-43d Bi₄Ge₃O₁₂(110)", "family": "metals on semiconductors and insulators", "design": {"substrate": "Bi4Ge3O12", "film": "W Pm-3n", "fit": 1}, "method": "One abrupt interface between two stoichiometric slabs in vacuum, at 0 K, with the film strained to the substrate. Indices are on the axes of each space group's standard setting. Each crystal was relaxed beforehand in r²SCAN+rVV10 in VASP. The learned potential PET-MAD ranked its faces and endings, and with D3 chose the arrangement, and but for magnetic metals and some other magnets set the film's thinning and inner displacements and each slab's far face, which DFT holds as they are. r²SCAN+rVV10 in our DFT code (PAW, 480 eV, dipole correction) relaxed up to 6 Å on each side of the interface, and the same atoms of each slab alone, for up to three pairs of endings. The values are those of the pair with the highest work of separation less the cost of its two cuts, which is the potential's less what the bare slabs gain in DFT. Band edges are those of the unstrained bulk crystals in HSE06, plus any spin–orbit shift, lined up by the atoms' potentials in each slab's middle, and followed to the interface along any field there. The spin–orbit shifts of Bi₄Ge₃O₁₂ are HSE06's own, on that build. They're how far the whole zone's edges move, against the mean potential, when the coupling is turned on.", "check_against_measurements": {"summary": "The barriers were compared with published measurements on 249 pairs, whatever face was measured and with a pair's two barriers related by its measured gap, and were 0.45 eV off for electrons and 0.53 for holes (root mean square), with the largest misses on wide gaps. Their differences between two substrates under one metal beat predicting none, though for electrons only narrowly without the gaps of over 5 eV, but those between two metals on one substrate didn't: they were 0.44 eV off against 0.38, though 70% of those measured at 0.2 eV or more had the right sign. The works were compared with those of 62 pairs, mostly from liquid drops on ceramics or glass and then raised by 28% (the median by which the solid metals' calculated surface energies exceed their liquids' measured surface tensions), and were 0.76 J/m² too high on average, most of all on nitrides, SiC and diamond, and their differences were worse than predicting none (1.04 against 0.54 J/m²). The dipole is unchecked. Where two metals' barriers were calculated to differ by 0.65 eV or more, the measured difference was typically a third of that, so a ranking of metals is the calculation's, and may not hold in real contacts. The 25 electron barriers that were calculated at 0.6 eV or less, with 1.5 eV or more for holes, were 0.5 eV too low on average. About a fifth of the library was added after this comparison: most of its magnets, ordered alloys and semimetals, every crystal of over 24 atoms, and those with Pr, Nd or a noble gas. Eleven electron barriers with those metals, seven of them Cr's, were then 0.77 eV off, or 0.43 without Cr on BN, which was 2.2 eV too low. Three more were stopped unfinished.", "properties": {"electron barrier": {"bar": "missed, with an error in a change of substrate of 0.63 eV, against a bar of 0.40 and 1.31 for predicting no change", "least_change_taken_as_resolved": "0.65 eV"}, "hole barrier": {"bar": "missed, with an error in a change of substrate of 0.80 eV, against a bar of 0.40 and 1.71 for predicting no change", "least_change_taken_as_resolved": "0.8 eV"}}, "failed": {"a barrier's change between two metals on one substrate": "an error of 0.44 eV, against a bar of 0.40 and 0.38 for predicting no change", "work of separation": "an error in a change of 1.04 J/m², against a bar of 0.45 and 0.54 for predicting no change"}}, "known_limit": "Against measurements of liquid metals on crystals with a gap, this method's works of separation did worse than predicting no change. They are those of ideal, clean faces, and can be many times the measured ones, above all on diamond, SiC and nitrides.", "warnings": ["Only those faces of Bi₄Ge₃O₁₂ that have small cells were tried, so it may have one of lower energy.", "Nothing tests how far the two crystals would react in time, or whether this interface could be grown. Other faces, endings or oxygen contents can give very different values."], "caution": "Some of these results are doubtful; see the notes after them.", "substrate": {"formula": "Bi4Ge3O12", "space_group": "I-43d", "lattice_lengths_A": [10.468, 10.468, 10.468], "face": "(110)", "cells_in_the_ending": 1, "outer_planes_before_relaxing": "Bi, O₂ at 0.5 Å, GeO₂ at 1.1 Å, BiO at 1.3 Å (the cut goes through a plane of Bi₂, and leaves it partly filled, with Bi)", "on_the_relaxed_bare_face": "each element's outermost atom lies at a depth of 0.0 Å for O, 0.1 Å for Bi and 1.4 Å for Ge", "hse06_gap_eV": 4.44, "r2scan_rvv10_gap_without_spin_orbit_coupling_eV": 4.15, "spin_orbit_coupling_included": true, "bare_ionisation_energy_eV": 7.28, "bare_electron_affinity_eV": 2.84}, "film": {"formula": "W", "space_group": "Pm-3n", "lattice_lengths_A": [5.037, 5.037, 5.037], "face": "(110)", "cells_in_the_ending": 1, "outer_planes_before_relaxing": "W₂, W₂ at 0.9 Å, W₂ at 1.8 Å, W₂ at 2.7 Å", "note": "The lattice lengths are the unstrained crystal's, and the bare levels the strained film's.", "bare_work_function_eV": 4.74}, "fit": "2 cells of W(110) on 1 of Bi₄Ge₃O₁₂(110), with [1-1-1] along [1-1-1], in 77.5 Å² and 159 atoms; the film is strained by +3.9% and +3.9% in the plane and −2.7% along its normal", "values": {"electron_barrier_eV": 1.24, "hole_barrier_eV": 3.2, "work_of_separation_J_per_m2": 3.06, "shortest_distance_across_A": 1.77, "interface_dipole_eV": 0.66}, "standard_errors": {"electron_barrier_eV": 0.1, "hole_barrier_eV": 0.1, "interface_dipole_eV": 0.41, "shortest_distance_across_A": 0.06}, "definitions": {"electron_barrier_eV": "The substrate's conduction edge less the Fermi level.", "hole_barrier_eV": "The Fermi level less the substrate's valence edge.", "work_of_separation_J_per_m2": "The energy to part the interface into two relaxed slabs, with the film still strained.", "shortest_distance_across_A": "The shortest distance between an atom of the substrate and one of the film.", "interface_dipole_eV": "How far joining raises the film's levels against the substrate's, from where a common vacuum level puts them.", "standard_errors": "Rough allowances for tied endings, a field in a slab, charge in r²SCAN's bands or a semimetal's gap on the k-mesh. They aren't statistical, and leave out the method's own error."}, "search": ["the learned potential PET-MAD, with D3's dispersion, relaxed 48 placings of 4 pairs of endings, and has a work of separation of 2.83 J/m² for this one", "Bi₄Ge₃O₁₂ ends, before relaxing and in one cell of its face, in Bi, O₂ at 0.5 Å, GeO₂ at 1.1 Å, BiO at 1.3 Å (the cut goes through a plane of Bi₂, and leaves it partly filled, with Bi)", "W ends, before relaxing and in one cell of its face, in W₂, W₂ at 0.9 Å, W₂ at 1.8 Å, W₂ at 2.7 Å"], "other_endings": ["in the same DFT with W ending in W, W₂ at 0.9 Å, W₂ at 1.8 Å, W₂ at 2.7 Å (the cut goes through a plane of W₂, and leaves it partly filled, with W), which ranks 0.06 J/m² behind: electron barrier 1.45 eV, hole barrier 2.99 eV, dipole −0.16 eV and work of separation 3.06 J/m², with a bare work function of 4.13 eV for W and W–O nearest across (its joined cell's furthest atom, of Bi, moved 1.92 Å; less sure, for a rearranged joined cell, a rearranged bare slab and the start of a reaction or of mixing)", "in the same DFT with Bi₄Ge₃O₁₂ ending in O, Bi at 0.6 Å, O at 1.0 Å, GeO₂ at 1.7 Å (the cut goes through a plane of GeO₂, and leaves it partly filled, with O) and W ending in W, W₂ at 0.9 Å, W₂ at 1.8 Å, W₂ at 2.7 Å (the cut goes through a plane of W₂, and leaves it partly filled, with W), which ranks 0.16 J/m² behind: electron barrier 1.51 eV, hole barrier 2.93 eV, dipole −0.32 eV and work of separation 2.89 J/m², with a bare ionisation energy of 7.38 eV for Bi₄Ge₃O₁₂, a bare work function of 4.13 eV for W and W–O nearest across (its joined cell's furthest atom, of Bi, moved 1.40 Å; less sure, for a rearranged joined cell)", "another pair of endings ties with the first, in this ranking or in the potential's alone, so its values could have come first"], "bonding": "shortest distance across 1.77 Å (W–O, the film's atom first); contacts within 1.17 times their covalent radii and 0.7 Å of both atoms' shortest: W–O 7.7 per nm² at 1.77–2.19 Å, W–Ge 1.3 per nm² at 2.48 Å, W–Bi 7.7 per nm² at 2.82–3.41 Å", "structure": {"cell_A": [[9.066, 0.0, 0.0], [-3.022, 8.547, 0.0], [0.0, 0.0, 44.8]], "symbols": "Bi O O Ge O O Bi O O Ge O O Bi O O Ge O O Bi Bi O O Ge O O Bi O O Ge O O Bi O O Ge O O Bi Bi O O Ge O O Bi O O Ge O O Bi O O Ge O O Bi Bi O O Ge O O Bi O O Ge O O Bi O O Ge O O Bi Bi O O Ge O O Bi O O Ge O O Bi O O Ge O O Bi W W W W W W W W W W W W W W W W W W W W W W W W W W W W W W W W W W W W W W W W W W W W W W W W W W W W W W W W W W W W W W W W", "substrate_atoms": 95, "positions_from_the_learned_potential_A": [[5.07, 5.19, 6.62], [3.77, 3.57, 6.82], [-1.29, 8.08, 6.6], [-0.75, 3.34, 7.55], [-0.35, 1.88, 6.84], [6.66, 3.8, 7.58], [0.61, 7.35, 7.23], [4.49, 0.72, 7.49], [3.97, 7.1, 7.11], [3.78, 2.24, 7.96], [0.28, 4.64, 7.94], [2.1, 2.04, 8.46], [0.72, 0.43, 8.15], [4.86, 5.43, 8.74], [2.05, 6.43, 9.1], [3.72, 6.84, 8.83], [-0.5, 7.62, 9.08], [4.61, 2.66, 9.48], [6.15, 4.17, 9.99], [1.54, 4.26, 9.74], [-0.16, 2.74, 9.99], [4.17, 7.86, 10.17], [-0.71, 6.9, 10.66], [6.66, 6.5, 10.85], [0.08, 5.37, 10.94], [5.02, 0.71, 10.93], [6.56, 2.21, 11.33], [4.6, 4.8, 11.36], [-0.76, 2.14, 11.55], [-0.09, 8.08, 11.79], [-0.09, 0.56, 11.95], [5.04, 7.13, 12.16], [2.07, 4.04, 12.19], [3.97, 2.0, 12.36], [3.78, 3.74, 12.47], [2.93, 8.45, 12.76], [-0.56, 3.11, 13.0], [0.51, 4.98, 13.4], [2.02, 0.7, 13.4], [-2.07, 7.38, 13.8], [4.44, 4.18, 14.04], [2.27, 8.01, 14.32], [2.46, 6.27, 14.44], [0.56, 8.31, 14.61], [6.55, 2.85, 14.64], [-1.61, 4.83, 14.85], [1.42, 3.81, 15.01], [-2.27, 6.41, 15.25], [6.14, 0.47, 15.49], [5.09, 6.51, 15.65], [3.53, 4.99, 15.86], [1.6, 1.16, 15.89], [8.11, 2.28, 16.06], [0.76, 2.67, 16.17], [5.48, 3.44, 16.46], [-1.42, 6.92, 16.7], [3.01, 0.0, 17.1], [7.55, 0.0, 17.1], [3.12, 6.92, 17.5], [0.95, 3.44, 17.74], [5.29, 2.67, 18.02], [3.58, 2.28, 18.14], [6.14, 1.16, 18.31], [-1.0, 4.99, 18.34], [0.56, 6.51, 18.55], [1.6, 0.47, 18.71], [2.27, 6.46, 18.98], [5.9, 3.79, 19.22], [2.95, 4.9, 19.45], [2.01, 2.91, 19.54], [5.13, 8.32, 19.68], [-2.17, 6.23, 19.72], [-2.22, 7.98, 19.87], [-0.01, 4.25, 20.11], [2.4, 7.51, 20.4], [6.55, 0.77, 20.71], [5.15, 4.9, 20.88], [4.02, 3.01, 21.42], [-1.53, 8.25, 21.48], [-0.62, 3.76, 21.67], [-0.23, 2.05, 21.68], [6.72, 3.87, 21.88], [0.61, 6.82, 22.49], [4.91, 0.72, 22.88], [4.33, 8.35, 22.53], [3.97, 2.22, 22.96], [0.26, 4.75, 22.81], [2.37, 1.83, 23.58], [0.38, 0.52, 23.1], [6.01, 6.54, 23.74], [2.46, 6.49, 23.69], [3.19, 8.29, 23.95], [-0.3, 7.53, 24.35], [4.16, 3.34, 24.37], [7.44, 3.65, 24.84], [-0.21, 5.98, 38.2], [7.35, 3.85, 38.2], [1.39, 3.25, 37.53], [4.24, 4.44, 37.53], [2.1, 5.96, 36.84], [6.55, 6.02, 36.84], [-0.16, 4.35, 35.89], [-0.25, 7.62, 35.89], [2.81, 3.85, 35.02], [1.3, 1.71, 35.02], [-1.74, 5.47, 34.19], [1.32, 6.51, 34.19], [-0.96, 8.13, 33.3], [0.55, 3.85, 33.3], [2.82, 2.24, 32.42], [2.81, 5.46, 32.42], [-0.21, 5.99, 31.57], [7.35, 3.85, 31.57], [1.29, 3.32, 30.71], [4.34, 4.38, 30.71], [2.05, 6.0, 29.84], [6.6, 5.97, 29.83], [-0.2, 4.37, 28.91], [-0.24, 7.59, 28.93], [2.82, 3.87, 28.14], [1.34, 1.68, 28.14], [-1.79, 5.51, 27.22], [1.41, 6.52, 27.25], [-0.76, 7.94, 26.09], [0.72, 3.94, 26.39], [2.63, 2.45, 25.54], [2.94, 5.61, 25.47], [5.84, 1.71, 38.2], [1.31, 8.12, 38.2], [4.41, 7.53, 37.53], [1.21, 0.16, 37.53], [8.14, 1.69, 36.84], [3.53, 1.74, 36.84], [5.88, 0.08, 35.89], [5.8, 3.35, 35.89], [5.83, 8.12, 35.02], [4.33, 5.99, 35.02], [4.3, 1.19, 34.19], [7.37, 2.23, 34.19], [5.08, 3.85, 33.3], [3.57, 8.13, 33.3], [5.85, 6.52, 32.42], [-0.21, 1.19, 32.42], [5.84, 1.71, 31.57], [1.3, 8.12, 31.57], [4.32, 7.6, 30.71], [1.31, 0.1, 30.71], [8.11, 1.71, 29.85], [3.57, 1.71, 29.83], [5.82, 0.11, 28.96], [5.79, 3.33, 28.91], [5.88, 8.09, 28.16], [4.32, 6.0, 28.14], [4.19, 1.2, 27.24], [7.4, 2.2, 27.32], [4.95, 3.88, 26.29], [3.58, 8.21, 26.41], [5.63, 6.6, 25.47], [0.1, 1.0, 25.93]], "relaxed_positions_A": [[5.07, 5.19, 6.62], [3.77, 3.57, 6.82], [-1.29, 8.08, 6.6], [-0.75, 3.34, 7.55], [-0.35, 1.88, 6.84], [6.66, 3.8, 7.58], [0.61, 7.35, 7.23], [4.49, 0.72, 7.49], [3.97, 7.1, 7.11], [3.78, 2.24, 7.96], [0.28, 4.64, 7.94], [2.1, 2.04, 8.46], [0.72, 0.43, 8.15], [4.86, 5.43, 8.74], [2.05, 6.43, 9.1], [3.72, 6.84, 8.83], [-0.5, 7.62, 9.08], [4.61, 2.66, 9.48], [6.15, 4.17, 9.99], [1.54, 4.26, 9.74], [-0.16, 2.74, 9.99], [4.17, 7.86, 10.17], [-0.71, 6.9, 10.66], [6.66, 6.5, 10.85], [0.08, 5.37, 10.94], [5.02, 0.71, 10.93], [6.56, 2.21, 11.33], [4.6, 4.8, 11.36], [-0.76, 2.14, 11.55], [-0.09, 8.08, 11.79], [-0.09, 0.56, 11.95], [5.04, 7.13, 12.16], [2.07, 4.04, 12.19], [3.97, 2.0, 12.36], [3.78, 3.74, 12.47], [2.93, 8.45, 12.76], [-0.56, 3.11, 13.0], [0.51, 4.98, 13.4], [2.02, 0.7, 13.4], [-2.07, 7.38, 13.8], [4.44, 4.18, 14.04], [2.27, 8.01, 14.32], [2.46, 6.27, 14.44], [0.56, 8.31, 14.61], [6.55, 2.85, 14.64], [-1.61, 4.83, 14.85], [1.42, 3.81, 15.01], [-2.27, 6.41, 15.25], [6.14, 0.47, 15.49], [5.09, 6.51, 15.65], [3.53, 4.99, 15.86], [1.6, 1.16, 15.89], [8.11, 2.28, 16.06], [0.76, 2.67, 16.17], [5.48, 3.44, 16.46], [-1.42, 6.92, 16.7], [3.01, 0.0, 17.1], [7.55, 0.0, 17.1], [3.12, 6.92, 17.5], [0.95, 3.44, 17.74], [5.29, 2.67, 18.02], [3.58, 2.28, 18.14], [6.14, 1.16, 18.31], [-1.0, 4.99, 18.34], [0.56, 6.51, 18.55], [1.6, 0.47, 18.71], [2.27, 6.46, 18.99], [5.88, 3.83, 19.18], [2.94, 4.89, 19.44], [2.02, 2.91, 19.55], [5.12, 8.31, 19.65], [-2.15, 6.23, 19.71], [-2.23, 7.98, 19.87], [-0.02, 4.24, 20.1], [2.41, 7.51, 20.39], [6.57, 0.77, 20.74], [5.15, 4.89, 20.89], [4.03, 3.0, 21.37], [-1.53, 8.26, 21.47], [-0.63, 3.74, 21.67], [-0.22, 2.03, 21.65], [6.7, 3.82, 21.84], [0.61, 6.8, 22.53], [4.97, 0.72, 22.84], [4.35, 8.32, 22.51], [4.0, 2.21, 22.92], [0.26, 4.73, 22.81], [2.4, 1.78, 23.51], [0.42, 0.51, 23.11], [6.04, 6.53, 23.71], [2.49, 6.45, 23.66], [3.21, 8.26, 23.94], [-0.33, 7.55, 24.33], [4.12, 3.35, 24.33], [7.38, 3.72, 24.82], [-0.22, 5.97, 38.16], [7.34, 3.84, 38.16], [1.37, 3.24, 37.49], [4.22, 4.43, 37.49], [2.08, 5.95, 36.8], [6.54, 6.01, 36.8], [-0.18, 4.34, 35.84], [-0.26, 7.61, 35.84], [2.8, 3.84, 34.98], [1.29, 1.7, 34.98], [-1.76, 5.46, 34.14], [1.31, 6.49, 34.14], [-0.98, 8.11, 33.25], [0.53, 3.84, 33.25], [2.81, 2.23, 32.37], [2.79, 5.45, 32.37], [-0.22, 5.98, 31.52], [7.33, 3.84, 31.52], [1.28, 3.31, 30.67], [4.32, 4.37, 30.67], [2.03, 6.0, 29.8], [6.58, 5.96, 29.8], [-0.21, 4.37, 28.88], [-0.24, 7.6, 28.89], [2.81, 3.86, 28.1], [1.33, 1.69, 28.11], [-1.79, 5.5, 27.23], [1.38, 6.47, 27.22], [-0.82, 8.01, 26.06], [0.67, 3.87, 26.37], [2.63, 2.43, 25.48], [2.89, 5.55, 25.48], [5.82, 1.7, 38.16], [1.29, 8.11, 38.16], [4.39, 7.52, 37.49], [1.2, 0.15, 37.49], [8.13, 1.67, 36.8], [3.52, 1.73, 36.8], [5.86, 0.07, 35.84], [5.78, 3.34, 35.84], [5.82, 8.11, 34.98], [4.31, 5.98, 34.98], [4.29, 1.18, 34.14], [7.35, 2.22, 34.14], [5.07, 3.84, 33.25], [3.55, 8.12, 33.25], [5.83, 6.51, 32.37], [-0.23, 1.18, 32.37], [5.82, 1.7, 31.52], [1.29, 8.11, 31.52], [4.3, 7.59, 30.67], [1.3, 0.09, 30.67], [8.09, 1.7, 29.79], [3.56, 1.7, 29.81], [5.8, 0.1, 28.92], [5.79, 3.32, 28.89], [5.87, 8.09, 28.13], [4.3, 5.99, 28.11], [4.18, 1.22, 27.23], [7.31, 2.16, 27.28], [4.92, 3.89, 26.3], [3.6, 8.13, 26.39], [5.69, 6.62, 25.45], [0.05, 0.99, 25.9]], "largest_force_eV_per_A": 0.036}, "notes_on_the_results": {"warnings": ["Bi₄Ge₃O₁₂'s bare levels, and so the dipole, are those of its partly filled plane, and may be far from a real surface's. So may the line-up, where the crystals hardly bond.", "The joined cell has rearranged, moving an atom of O in Bi₄Ge₃O₁₂ by 1.8 Å, and another search could end elsewhere.", "The crystals have begun to react or mix, and the values include that. These atoms have lost at least half of their shortest bonds to their own crystal, and are bonded to the other: 1 O of Bi₄Ge₃O₁₂ (from Ge to W) and 1 Bi of Bi₄Ge₃O₁₂ (from O to W).", "Alone, the slab of Bi₄Ge₃O₁₂ has rearranged, moving an atom of Ge by 1.2 Å. Its bare levels are that slab's, and the work is measured against it.", "The comparison with measurements had no search of the whole zone, and took every spin–orbit shift from r²SCAN, so it doesn't test how the edges of Bi₄Ge₃O₁₂ are found here."]}, "run_times": ["structure search with the learned potential PET-MAD and D3 (159 atoms): 903 s on 16 vCPUs (AMD EPYC).", "r²SCAN+rVV10 potentials and edges of a bulk crystal in our DFT code (38 atoms): 28 s on 16 vCPUs (AMD EPYC).", "HSE06 band edges of a bulk crystal in our DFT code (38 atoms): 45 s on 60 vCPUs (AMD EPYC).", "r²SCAN+rVV10 relaxation of a slab in our DFT code, 8 runs (64 to 159 atoms): 64 to 2,210 s each on 16 vCPUs (AMD EPYC, Intel Xeon).", "r²SCAN+rVV10 single point of a slab in our DFT code, 3 runs (159 atoms): 171 to 193 s each on 60 vCPUs (AMD EPYC).", "r²SCAN+rVV10 single point of a slab in our DFT code, 4 runs (64 to 95 atoms): 95 to 159 s each on 16 vCPUs (AMD EPYC, Intel Xeon).", "HSE06 band edges of Bi₄Ge₃O₁₂, at listed points and over the zone, in our DFT code (38 atoms): 43 s on 16 vCPUs (AMD EPYC).", "HSE06 band edges of Bi₄Ge₃O₁₂ over the zone, without and with spin–orbit coupling, each started from r²SCAN, in our DFT code (38 atoms): 4,048 s on 16 vCPUs (Intel Xeon)."]}